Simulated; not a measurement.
{"formula": "Y3Sc3IrSi2", "space_group": "P-62m", "property": "magnetic ground state among collinear orders", "method": {"name": "r²SCAN", "program": "dft", "known_error": "On metals with no moment on V to Ni or in an f shell in our tests, it told rightly whether a magnet has a net moment or is an antiferromagnet in 4 of 7, gave moments to 7 of 18 that have no magnetic order, and made weak magnets' moments several times too large. Its competing phases and elements may have used any of our builds. Put on one zero, their energies agreed within 0.13 meV per atom in nine of ten, but about one magnetic run in fifty ended in another state."}, "notes": ["The moments are spins alone, and a site's is that within a sphere whose radius is about 0.4 of its atom's shortest bond.", "The values with spin–orbit coupling rest on a further run, with no atom moved and the spins started along c. All the others leave it out.", "The polarisation is averaged over about 0.1 eV."], "caution": "Some of these results are doubtful; see the notes after them.", "values": {"magnetic_order": "ferromagnetic", "kind_of_order_is_decided_in_this_method": true, "net_moment_μB_per_formula_unit": 1.36, "magnetisation_T": 0.078, "site_moments_μB": {"Y": 0.1, "Sc": 0.14, "Si": -0.03}, "spin_polarisation_at_fermi_level_percent": 75, "with_spin_orbit": {"net_spin_moment_μB_per_formula_unit": 1.25}, "without_it_on_the_same_k_points": {"net_spin_moment_μB_per_formula_unit": 1.22}, "list_of_orders": [{"order": "parallel spins", "energy_meV_per_magnetic_atom": 0}, {"order": "no moments", "energy_meV_per_magnetic_atom": 8.5}]}, "structure": {"cell": {"a": 7.475, "c": 4.204}, "sites": [["Y", "3f", 0.4118, 0, 0], ["Sc", "3g", 0.7584, 0, 0.5], ["Ir", "1a", 0, 0, 0], ["Si", "2d", "1/3", "2/3", 0.5]], "relaxed_in": "r²SCAN", "starting_structure": "a guess, made by putting other elements into another crystal's structure, and relaxing or resizing it with learned potentials"}, "ground_state": {"method": "r²SCAN", "program": "dft", "energy_above_hull_meV_per_atom": 0}, "notes_on_the_results": {"notes": ["By their coarse meshes of k-points, the list's energies can be several meV off.", "DFT often gives a metal weak moments that the real one lacks, so this one's may not be real.", "This is the lowest state found from seven collinear starts. The list's distances and energies, per Y or Sc atom, are from rougher runs with fewer k-points, on the structure relaxed from parallel spins. With the two compared states relaxed and with the full k-points, the best other state lies 7.3 meV per Y or Sc atom higher."]}}